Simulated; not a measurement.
{"formula": "Ti5GeSb3", "space_group": "P6_3/mcm", "property": "orbital make-up of the electronic states", "method": {"name": "r²SCAN, with Löwdin's projections of the states", "program": "our DFT code", "known_error": "In our tests on 61 crystals, our DFT code and VASP agreed within 0.05 eV on a centre and 1 point on a share nine times in ten, but another choice of orbitals often changes a share by 10 to 60% of itself, and typically moves a centre by 0.1 eV, or by 0.3 for an early metal's d and 0.7 for a metal's p."}, "notes": ["Our DFT code projects the states on free atoms' orbitals, made orthogonal by Löwdin's method, and our own script averages over energy, so counts and shares are approximate.", "A shell's centre is the mean energy of the middle 80% of its filled states, over all its element's atoms, and its marks are the means around their 10% and 90% points. Its count includes its share of the bonds, so a formally empty shell has one too.", "Energies are from the Fermi level, and states are counted down to −17 eV. A shell may have gaps between its marks, so its centre is a mean and needn't be a level. Weight in a distant band can pull a mark far out, and the centre too.", "Densities of states are of both spins, and are converged to about 5%, except beside narrow peaks and in dips. Those at the Fermi level are averaged over about 0.1 eV, so beside a steep edge they take in its tail.", "The rest of the states lies in shells that aren't named, such as most elements' outer s, or in no orbital, as between the atoms. Most metals' empty p shells aren't projected on, so their neighbours' counts and shares take in part of that weight.", "These states are calculated without spin–orbit coupling, which would split Sb 5p."], "values": {"filled_shells": {"Ti 3d": {"electrons_per_atom": 3.1, "centre_eV": -1.98, "lower_mark_eV": -5.4, "upper_mark_eV": -0.4}, "Ge 4s": {"electrons_per_atom": 1.4, "centre_eV": -9.47, "lower_mark_eV": -11.7, "upper_mark_eV": -5.5}, "Ge 4p": {"electrons_per_atom": 3.0, "centre_eV": -3.75, "lower_mark_eV": null, "upper_mark_eV": -1.5}, "Sb 5s": {"electrons_per_atom": 1.5, "centre_eV": -10.68, "lower_mark_eV": -12.0, "upper_mark_eV": -7.4}, "Sb 5p": {"electrons_per_atom": 3.7, "centre_eV": -4.19, "lower_mark_eV": -6.4, "upper_mark_eV": -2.2}}, "states_at_the_fermi_level_per_eV_per_atom": 0.6, "mean_states_per_eV_per_atom_in_ranges_from_the_fermi_level": {"−1.5 to 0 eV": 0.61, "−0.3 to 0 eV": 0.51, "0 to 0.3 eV": 0.63, "0 to 1.5 eV": 1.1}, "shares_at_the_fermi_level_percent": {"Ti 3d": 88, "Sb 5p": 4, "Ge 4p": 2, "the rest": 5}, "states_at_the_fermi_level_per_eV_per_atom_of_its_element": {"Ti 3d": 0.95, "Ge 4s": 0.007, "Ge 4p": 0.088, "Sb 5s": 0.007, "Sb 5p": 0.075}}, "structure": {"cell": {"a": 8.216, "c": 5.517}, "sites": [["Ti", "4d", "1/3", "2/3", 0], ["Ti", "6g", 0.2655, 0, 0.25], ["Ge", "2b", 0, 0, 0], ["Sb", "6g", 0.6062, 0, 0.25]], "relaxed_in": "r²SCAN", "starting_structure": "a guess, made by putting other elements into another crystal's structure, and relaxing or resizing it with learned potentials"}, "ground_state": {"method": "r²SCAN", "program": "our DFT code", "energy_above_hull_meV_per_atom": 0, "magnetic_order": "none"}, "notes_on_the_results": {"notes": ["Part of Ge 4p lies far down, among the s bands, which pull its lower mark down to −8.1 eV, so that isn't given as a value.", "Within 1.5 eV of the Fermi level the density of states, per eV and atom and averaged over about 0.1 eV, is highest (1.48) at +0.85 eV. Within 1.5 eV of the Fermi level it is lowest (0.34) at −1.45 eV."]}, "run_times": {"this_property": ["Our DFT code, r²SCAN single point with density of states (18 atoms, 175 k-points, 972-point k-mesh for the density of states): 19 s on 16 vCPUs (AMD EPYC)."]}}